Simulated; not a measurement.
{"property": "nucleation of a metal on a surface: a small cluster, flat against heaped", "metal": "Rh", "atoms": 2, "substrate": "monolayer MoS₂", "series": ["Rh clusters on monolayer MoS₂, by the number of atoms", "Clusters of 2 atoms on monolayer MoS₂, by the metal", "Clusters of 2 Rh atoms, by the substrate"], "slab": "It's one free-standing layer. Its cell has 48 atoms.", "method": "Plane-wave PAW DFT, with a dipole correction, a 2×2 k-mesh and 0.03 eV of Gaussian smearing, from which the energies are extrapolated to none. r²SCAN+rVV10 (cutoff 450 eV) chose the structures. PBEsol (420 eV) and rev-vdW-DF2 (420 eV) relaxed those again wherever they give a value, with no wider search. Each of these has its own lattice constant. HSE06+D3(BJ) (420 eV) gives single points on r²SCAN+rVV10's structures. In the DFT code each final energy had a search for lower electronic states with collinear spins, which doesn't try every magnetic order. There is no spin–orbit, zero-point or thermal term, and no vibrations were calculated. The free atom is in each method's lowest state, which needn't be the real atom's.", "search": "The learned potentials PET-MAD-S v1.6.0 and PET-OMat-S v1.0.0 (with D3) and a third one relaxed 350 random, grown and altered starts, and any that split or came within 4.3 Å of its periodic image was dropped. r²SCAN+rVV10 at 450 eV on a 1×1 k-mesh shifted off Γ began to relax 12 of their low structures, and went on with 3, of which 3 had the full settings. A potential also chose some of the relaxations' steps, but every structure here ends on DFT's own forces (at most 0.06 eV/Å, or 0.08 in the other relaxed methods).", "definitions": "A cluster is heaped if an atom sits on top of others, or stands over 1.2 Å above one and clearly further from the slab, so an upright one counts. Any other is called flat, and can be tilted, puckered or even three-dimensional. Either may be a saddle. One under which a bond of the slab has parted counts apart, as reacted. Reactions, alloying and defects weren't searched for. But for their difference, the energies are of the lower of flat and heaped, and a positive binding is a gain.", "known_errors": "This method missed our own marks against measurements. In r²SCAN+rVV10, dimers' binding on metals had a median error of 47% (0.09 eV; always guessing the measured median gives 34%), too strong in 6 of 14, with the right sign in 10 of 11 changes over 0.1 eV. Lone atoms' binding, nearly all on metals, had a median error of 26% (0.53 eV; always guessing the measured median gives 15%), too strong in 21 of 26, with the right sign in 48 of 62 changes over 0.1 eV. Whether the flat cluster of six is the lower gave the observed wetting in 50 of 59 pairs, and wrongly said 'wets' in 9 and 'does not wet' in 0, while guessing that metals alone are wetted gets 50. No nitride, silica or passivated face was among these. A search of twice the effort from another seed, on 25 random pairs of this sort, ended over 0.1 eV lower for 8 of 129 structures and as much higher for 1 (by at most 1.2 eV, or 11% of that one's binding against free atoms). It found 6 forms that the first hadn't, and missed 3. With a denser mesh (and a metal one layer thicker) or a wider sheet, the binding per atom of 12 clusters of four against free atoms moved by at most 0.09 eV (2%). Heaped less flat moved by at most 0.11 eV (10% of its mean size), but for one case whose new search missed the lowest heap, by 2.0 eV.", "energies_eV": {"binding per atom, against lone adatoms": {"r²SCAN+rVV10": 0.33, "PBEsol": 0.38, "rev-vdW-DF2": 0.35, "HSE06+D3(BJ)": 0.26}, "binding of the last atom, against a lone adatom": {"r²SCAN+rVV10": 0.67, "PBEsol": 0.76, "rev-vdW-DF2": 0.71, "HSE06+D3(BJ)": 0.52}, "energy per atom over the bulk metal": {"r²SCAN+rVV10": 2.48, "PBEsol": 2.45, "rev-vdW-DF2": 2.48}, "binding per atom, against free atoms": {"r²SCAN+rVV10": 3.31, "PBEsol": 4.23, "rev-vdW-DF2": 3.63, "HSE06+D3(BJ)": 2.98}}, "agreement_on_the_sign": {"binding per atom, against lone adatoms": "all 4 methods agree"}, "forms_not_found": {"heaped": "Of the heaped structures that r²SCAN+rVV10 followed, 1 became flat."}, "reacted_over_the_lowest_intact_in_r²SCAN+rVV10_eV": -0.04, "structures_in_r²SCAN+rVV10": {"surface_cell_ang": [[12.69, 0.0], [6.34, 10.99]], "flat": {"shape": "a line", "raised_atoms": 0, "distances_between_neighbours_ang": [2.89], "each_atom's_nearest_in_the_slab_ang": ["S 2.18, S 2.26, S 2.34", "S 2.18, S 2.26, S 2.34"], "heights_over_the_clean_slab's_highest_atom_but_H_ang": [1.24, 1.24], "largest_move_of_a_slab_atom_but_H_ang": 0.13, "bader_charge_e": 0.41, "atoms'_Hirshfeld_moments_muB": [0.7, 0.7], "moment_of_the_cell_muB": 2.0, "highest_filled_and_lowest_empty_level_on_the_mesh_from_the_vacuum_eV": [-5.09, -4.63], "binding_within_the_cluster_lifted_off_and_frozen_eV": 1.58, "binding_of_that_frozen_cluster_to_the_slab_eV": 5.04, "distance_to_its_periodic_image_ang": 9.8, "atoms_from_its_middle_ang": ["Rh 1.44 0.00 0.00", "Rh -1.44 0.00 0.00"], "nearest_slab_atoms_ang": ["S 0.00 1.05 -1.25", "S -1.59 -1.92 -1.17", "S 1.59 -1.92 -1.17", "S 3.22 0.94 -1.19", "S -3.22 0.94 -1.19", "Mo -1.60 0.01 -2.78", "Mo 1.60 0.01 -2.78"]}, "reacted": {"shape": "a line", "distances_between_neighbours_ang": [2.65], "each_atom's_nearest_in_the_slab_ang": ["S 2.14, S 2.28, S 2.33", "S 2.14, S 2.28, S 2.33"], "heights_over_the_clean_slab's_highest_atom_but_H_ang": [1.12, 1.12], "slab_bonds_parted": {"Mo–S": 2}, "largest_move_of_a_slab_atom_but_H_ang": 1.21, "bader_charge_e": 0.31, "atoms'_Hirshfeld_moments_muB": [0.0, 0.0], "moment_of_the_cell_muB": 0.0, "highest_filled_and_lowest_empty_level_on_the_mesh_from_the_vacuum_eV": [-5.38, -4.45], "distance_to_its_periodic_image_ang": 10.0, "atoms_from_its_middle_ang": ["Rh 0.66 -1.15 0.00", "Rh -0.66 1.15 0.00"], "nearest_slab_atoms_ang": ["S -1.45 -0.83 -0.19", "S 2.49 -0.39 -1.13", "S 0.91 2.35 -1.13", "S 0.83 -3.19 -1.12", "S -2.34 2.31 -1.12", "Mo -0.73 1.41 -2.66", "Mo 0.86 -1.34 -2.66"]}}, "states_in_HSE06+D3(BJ)": {"flat": {"moment_of_the_cell_muB": 2.0, "highest_filled_and_lowest_empty_level_on_the_mesh_from_the_vacuum_eV": [-5.38, -4.25]}, "clean slab": {"band_edges_from_the_vacuum_on_a_3x3_mesh_through_Gamma_eV": [-6.38, -4.23]}}, "lone_adatom": {"binding_against_the_free_atom_eV": {"r²SCAN+rVV10": 2.98, "PBEsol": 3.85, "rev-vdW-DF2": 3.28, "HSE06+D3(BJ)": 2.72}, "in_r²SCAN+rVV10": {"each_atom's_nearest_in_the_slab_ang": ["S 2.24, S 2.24, S 2.26"], "heights_over_the_clean_slab's_highest_atom_but_H_ang": [1.21], "largest_move_of_a_slab_atom_but_H_ang": 0.14, "bader_charge_e": 0.28, "atoms'_Hirshfeld_moments_muB": [0.7], "moment_of_the_cell_muB": 1.0, "highest_filled_and_lowest_empty_level_on_the_mesh_from_the_vacuum_eV": [-5.25, -4.92]}}, "free_atom's_unpaired_electrons": {"r²SCAN+rVV10": 3.0, "PBEsol": 3.0, "rev-vdW-DF2": 3.0, "HSE06+D3(BJ)": 3.0}, "bulk_metal_cohesive_energy_eV": {"r²SCAN+rVV10": 5.79, "PBEsol": 6.68, "rev-vdW-DF2": 6.11}, "clean_slab_in_r²SCAN+rVV10": {"band_edges_from_the_vacuum_on_a_3x3_mesh_through_Gamma_eV": [-6.16, -4.39]}, "run_times": ["relaxations with a learned potential, and not DFT, 6 runs (49 to 50 atoms): 1 to 12 s each on one shared H100.", "search for a cluster's structures on the learned potential PET-MAD-S v1.6.0, 2 runs (49 to 50 atoms): 61 to 120 s each on 8 vCPUs (Intel Xeon).", "search for a cluster's structures on the learned potential PET-OMat-S v1.0.0, 2 runs (49 to 50 atoms): 99 to 280 s each on 8 vCPUs (AMD EPYC).", "r²SCAN+rVV10 points of a first look at a cluster, in the DFT code, 8 runs (49 to 50 atoms): 70 to 452 s each on 8 vCPUs (AMD EPYC, Intel Xeon).", "r²SCAN+rVV10 points of a first look at a cluster (first steps chosen on PET-MAD-S v1.6.0, corrected to them), in the DFT code, 3 runs (49 to 50 atoms): 121 to 205 s each on 8 vCPUs (AMD EPYC, Intel Xeon).", "r²SCAN+rVV10 points of a first look at a cluster (first steps chosen on PET-OMat-S v1.0.0, corrected to them), in the DFT code, 6 runs (49 to 50 atoms): 121 to 303 s each on 8 vCPUs (AMD EPYC, Intel Xeon).", "r²SCAN+rVV10 points that relax a cluster (first steps chosen on PET-MAD-S v1.6.0, corrected to them), in the DFT code (50 atoms): 86 s on 8 vCPUs (Intel Xeon).", "r²SCAN+rVV10 points that relax a cluster (first steps chosen on PET-OMat-S v1.0.0, corrected to them), in the DFT code, 2 runs (50 atoms): 78 to 160 s each on 8 vCPUs (Intel Xeon).", "r²SCAN+rVV10 points that relax a cluster, with the search for lower states (first steps chosen on PET-MAD-S v1.6.0, corrected to them), in the DFT code (50 atoms): 391 s on 16 vCPUs (Intel Xeon).", "r²SCAN+rVV10 points that relax a cluster, with the search for lower states (first steps chosen on PET-OMat-S v1.0.0, corrected to them), in the DFT code, 2 runs (50 atoms): 372 to 2,098 s each on 16 vCPUs (Intel Xeon).", "r²SCAN+rVV10 points that relax a cluster, with the search for lower states, in the DFT code, 2 runs (49 to 50 atoms): 183 to 1,011 s each on 16 vCPUs (AMD EPYC, Intel Xeon).", "PBEsol points that relax a cluster, with the search for lower states (first steps chosen on PET-MAD-S v1.6.0, corrected to them), in the DFT code (50 atoms): 178 s on 16 vCPUs (Intel Xeon).", "rev-vdW-DF2 points that relax a cluster, with the search for lower states (first steps chosen on PET-MAD-S v1.6.0, corrected to them), in the DFT code (50 atoms): 183 s on 16 vCPUs (Intel Xeon).", "HSE06+D3(BJ) single point of a cluster on its slab, with the search for lower states, in the DFT code, 2 runs (49 to 50 atoms): 30 to 38 s each on one H200.", "r²SCAN+rVV10 single points of a cluster lifted off its slab, with the search for lower states, in the DFT code (2 atoms): 210 s on 8 vCPUs (AMD EPYC).", "r²SCAN+rVV10 scan of a sheet's lattice constant in the DFT code (3 atoms): 13 s on 8 vCPUs (AMD EPYC).", "r²SCAN+rVV10 relaxation of a clean slab (48 atoms): 125 s on 16 vCPUs (AMD EPYC).", "test of whether clusters break a slab's bonds, on the learned potential PET-MAD-S v1.6.0 (52 atoms): 63 s on 4 vCPUs (AMD EPYC).", "test of whether clusters break a slab's bonds, on the learned potential PET-OMat-S v1.0.0 (52 atoms): 118 s on 4 vCPUs (AMD EPYC).", "drawing of a cluster's random starts, 14 runs (49 to 54 atoms): 2 to 3 s each on 4 vCPUs (AMD EPYC).", "r²SCAN+rVV10 points that relax a cluster, in the DFT code (49 atoms): 61 s on 8 vCPUs (AMD EPYC).", "PBEsol scan of a sheet's lattice constant in the DFT code (3 atoms): 12 s on 8 vCPUs (AMD EPYC).", "PBEsol relaxation of a clean slab, 2 runs (48 atoms): 7 to 36 s each on 16 vCPUs (AMD EPYC).", "PBEsol points that relax a cluster, with the search for lower states, in the DFT code (49 atoms): 91 s on 16 vCPUs (AMD EPYC).", "rev-vdW-DF2 scan of a sheet's lattice constant in the DFT code (3 atoms): 16 s on 8 vCPUs (AMD EPYC).", "rev-vdW-DF2 relaxation of a clean slab, 2 runs (48 atoms): 13 to 48 s each on 16 vCPUs (AMD EPYC).", "rev-vdW-DF2 points that relax a cluster, with the search for lower states, in the DFT code (49 atoms): 136 s on 16 vCPUs (Intel Xeon).", "r²SCAN+rVV10 single point of a clean slab, with the search for lower states, in the DFT code (48 atoms): 108 s on 16 vCPUs (AMD EPYC).", "r²SCAN+rVV10 states of a free atom in the DFT code (1 atoms): 35 s on 8 vCPUs (AMD EPYC).", "r²SCAN+rVV10 relaxation of a bulk metal in the DFT code (1 atoms): 9 s on 8 vCPUs (AMD EPYC).", "r²SCAN+rVV10 single point of a clean slab, for its band edges, in the DFT code (48 atoms): 11 s on one H200.", "PBEsol single point of a clean slab, with the search for lower states, in the DFT code (48 atoms): 35 s on 16 vCPUs (AMD EPYC).", "PBEsol states of a free atom in the DFT code (1 atoms): 15 s on 8 vCPUs (AMD EPYC).", "PBEsol relaxation of a bulk metal in the DFT code (1 atoms): 8 s on 8 vCPUs (AMD EPYC).", "rev-vdW-DF2 single point of a clean slab, with the search for lower states, in the DFT code (48 atoms): 43 s on 16 vCPUs (AMD EPYC).", "rev-vdW-DF2 states of a free atom in the DFT code (1 atoms): 26 s on 8 vCPUs (AMD EPYC).", "rev-vdW-DF2 relaxation of a bulk metal in the DFT code (1 atoms): 8 s on 8 vCPUs (AMD EPYC).", "HSE06+D3(BJ) single point of a clean slab, with the search for lower states, in the DFT code (48 atoms): 298 s on 32 vCPUs (AMD EPYC).", "HSE06+D3(BJ) states of a free atom in the DFT code (1 atoms): 34 s on 8 vCPUs (AMD EPYC).", "HSE06+D3(BJ) single point of a clean slab, for its band edges, in the DFT code (48 atoms): 9 s on one H200."]}